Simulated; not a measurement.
{"subject": "a clean grain boundary", "material": "C (diamond)", "boundary": "Σ99 (771)[1-10] symmetric tilt boundary", "method": "Plane-wave PAW DFT in our DFT code, at 0 K, without vibrations or spin–orbit coupling. The cell is a periodic bicrystal of 112 atoms, with two equivalent boundaries about 10 Å apart. r²SCAN relaxed its atoms (to 0.01 eV/Å, from a shaken start in place of the program's test for saddles) and its third vector, with the other two held at r²SCAN's bulk lattice. The boundary's energy is the bicrystal's excess over the perfect crystal, on the same k-points in the plane. The work of separation is the energy to part one boundary into two faces in the same repeat, so it has no plastic work and no larger reconstruction. The faces are as the cut leaves them, and may keep part of the boundary. r²SCAN relaxed the faces on a coarser mesh, and their energy is on the bicrystal's. The values in HSE06 and PBEsol are single points on r²SCAN's structures, scaled evenly to each method's own bulk volume. The bicrystal's mesh has 13 k-points (9 in HSE06), a Gaussian smearing of 0.01 eV is extrapolated to none, and the smooth cutoff's middle is 450 eV in r²SCAN, 390 eV in HSE06 and 450 eV in PBEsol. The search for lower electronic states was on for these energies.", "search": "Potentials only proposed the structures. 5,141 trials, many with annealing, varied the grains' slide and the boundary's number of atoms, in repeats of up to 2 coincidence cells. Most ran on Tersoff's and Kumagai's potentials for silicon, scaled to this lattice, and the learned potential PET-MAD ranked the best. The first two searches, which were independent, ended on the same energy. r²SCAN relaxed 3 candidates, and this is the lowest that ended soundly, or the simplest within 0.003 J/m² plus 0.7% of it. The cut is the weakest that the potential found among 127 flat and wavy ones, with the two weakest compared in r²SCAN.", "lab_check": "Our energies of semiconductors' boundaries have no lab check, as we found no usable measurement in Si or Ge.", "our_tests": "These are of samples from all our crystals. Of 62 boundaries searched again, about three times as long and from other seeds, 4 fell by 3 to 5% in energy and no other by over 1%. In 30, grains 1.7 times as thick changed the energy by 1.3% on average (at most 6.5%), and the excess volume by 0.03 Å (10% of its mean). Relaxing 13 again, with no symmetry and the program's own tolerances and test for saddles, left 12 within 0.5%, while one grain of the other transformed. On six, VASP's r²SCAN was within 3% of our DFT code's in the work of separation, and in the energy within 4%, or 0.003 J/m² for a twin of 0.02.", "doubts": ["Its work of separation is an upper bound, as a larger repeat or a further search may find a weaker cut.", "Some of these results are doubtful; see the notes after them."], "geometry": {"relation": "The upper grain is the lower one turned by 180° about the boundary's normal.", "disorientation_deg": 11.5, "lower_grain's_directions": {"x": "[1-10]", "y": "[1 1 -14]"}, "r²SCAN_lattice_constants_A": [3.56, 3.56, 3.56], "in_series": ["symmetric tilt about [1-10], at 168.5° (the tilt angle, which is 0° on (001))"]}, "boundary_energy_J_m2": {"r²SCAN": 2.457, "HSE06": 2.534, "PBEsol": 2.393}, "work_of_separation_J_m2": {"r²SCAN": 7.4, "HSE06": 8.49, "PBEsol": 8.08}, "agreement": "The methods agree on the sign of the boundary's energy, and span 6% of r²SCAN's value. The methods agree on the sign of the work of separation, and span 15% of r²SCAN's value.", "r²SCAN_plain_faces": {"about": "r²SCAN relaxed the perfect crystal's slab, 14 Å thick or more and in its smallest repeat, at the flat cut on this plane that the potential found weakest. Where the grains' planes differ, it's the mean of their two slabs. The work to those faces is the work of that cleaving less the boundary's energy.", "work_of_cleaving_the_perfect_crystal_J_m2": 10.27, "work_of_separation_to_those_faces_J_m2": 7.82}, "r²SCAN_form": {"about": "A bond joins atoms within 1.93 Å. An atom is disturbed if its nearest shells, of twelve or more atoms, lie, as a root mean square, over a tenth of the shortest bond from their places in either grain. A hole's radius is the distance from its middle to the nearest nucleus. Counts are for one boundary.", "excess_volume_A3_per_A2": 0.05, "repeat_in_coincidence_cells": 1, "repeat's_area_A2": 31.5, "the_boundary's_plane_is": "a mirror", "disturbed_atoms_per_nm2": 44.4, "net_bonds_missing_per_nm2": 0.0, "bonds_cut_in_separation_per_nm2": 22.2, "shortest_distances_A": {"bicrystal": {"C–C": 1.45}, "bulk": {"C–C": 1.54}}, "roomiest_hole's_radius_A": {"bicrystal": 1.81, "bulk": 1.54}}, "r²SCAN_sites": {"about": "The 12 most disturbed of the boundary's unlike sites, and then the bulk's.", "columns": ["element", "height_over_the_boundary_A", "in_each_repeat", "bonds", "shortest_bond_A", "mean_bond_A", "voronoi_volume_A3", "bader_charge_e"], "rows": [["C", 0.8, 2, 4, 1.49, 1.54, 5.9, -0.02], ["C", 1.08, 2, 4, 1.45, 1.49, 5.1, 0.01], ["C", 0.0, 1, 4, 1.55, 1.65, 7.0, -0.03], ["C", 0.0, 1, 4, 1.45, 1.48, 4.9, -0.01], ["C", 1.73, 2, 4, 1.49, 1.56, 5.9, 0.02], ["C", 0.0, 1, 4, 1.55, 1.58, 6.1, 0.01], ["C", 1.55, 2, 4, 1.54, 1.6, 6.3, -0.01], ["C", 0.0, 1, 4, 1.48, 1.49, 5.1, 0.01], ["C", 0.0, 1, 4, 1.54, 1.54, 5.7, 0.0], ["C", 0.0, 1, 4, 1.54, 1.54, 5.6, 0.0], ["C", 1.31, 2, 4, 1.55, 1.57, 6.0, -0.01], ["C", 1.28, 2, 4, 1.55, 1.56, 5.8, 0.0], ["C", "bulk", null, 4, 1.54, 1.54, 5.6, 0.0]]}, "band_edges_eV": {"about": "The bicrystal's levels are of its sampled k-points alone, which can miss their extremes by tenths of an eV, and a level within about 0.05 eV of an edge can't be told from it. The grains' edges are the perfect crystal's, aligned by the potentials at the atoms in their middles, and where the grains differ, the edge nearer to midgap is taken, and their offset alone narrows the cell's gap. A level beyond its edge, or a gap wider than the crystal's, comes from that sampling or the thin grains, and means only that no level was found in the gap there.", "r²SCAN": {"gap": 3.6, "the_perfect_crystal's_gap": 4.36, "highest_filled_level_over_the_valence_edge": 0.0, "lowest_empty_level_over_the_conduction_edge": -0.76}, "HSE06": {"gap": 4.6, "the_perfect_crystal's_gap": 5.36, "highest_filled_level_over_the_valence_edge": 0.0, "lowest_empty_level_over_the_conduction_edge": -0.75}, "PBEsol": {"gap": 3.32, "the_perfect_crystal's_gap": 4.04, "highest_filled_level_over_the_valence_edge": 0.0, "lowest_empty_level_over_the_conduction_edge": -0.72}}, "r²SCAN_other_forms": [{"repeat_in_coincidence_cells": 1, "boundary_energy_J_m2": 2.6, "excess_volume_A3_per_A2": 0.06}, {"repeat_in_coincidence_cells": 1, "boundary_energy_J_m2": 2.738, "excess_volume_A3_per_A2": 0.08}], "r²SCAN_structure": {"about": "The relaxed bicrystal, in Cartesian Å. One boundary lies at z = 10.07, and the other at about 0.", "cell": [[2.517, 0.0, 0.0], [-1.259, 12.524, 0.0], [0.0, 0.0, 20.138]], "atoms": ["C 1.26 9.73 0.00", "C 0.00 8.91 0.00", "C 1.26 6.35 0.00", "C 0.00 5.46 0.00", "C 1.26 2.75 0.00", "C 0.00 1.85 0.00", "C 0.00 11.53 0.80", "C 1.26 10.70 1.08", "C 0.00 8.11 1.24", "C 1.26 7.24 1.25", "C 0.00 4.60 1.28", "C 1.26 3.70 1.31", "C 0.00 1.03 1.55", "C 1.26 0.16 1.73", "C 1.26 9.97 2.35", "C 0.00 9.10 2.41", "C 1.26 6.44 2.52", "C 0.00 5.56 2.54", "C 1.26 2.92 2.67", "C 0.00 2.04 2.75", "C 0.00 11.91 3.21", "C 1.26 11.03 3.40", "C 0.00 8.34 3.69", "C 1.26 7.46 3.73", "C 0.00 4.80 3.85", "C 1.26 3.91 3.89", "C 0.00 1.27 4.17", "C 1.26 0.39 4.32", "C 1.26 10.26 4.76", "C 0.00 9.37 4.84", "C 1.26 6.70 5.02", "C 0.00 5.82 5.05", "C 1.26 3.15 5.23", "C 0.00 2.26 5.31", "C 0.00 12.13 5.74", "C 1.26 11.26 5.90", "C 0.00 8.61 6.18", "C 1.26 7.73 6.22", "C 0.00 5.07 6.34", "C 1.26 4.19 6.38", "C 0.00 1.49 6.67", "C 1.26 0.61 6.86", "C 1.26 10.49 7.32", "C 0.00 9.61 7.40", "C 1.26 6.96 7.53", "C 0.00 6.08 7.55", "C 1.26 3.42 7.66", "C 0.00 2.55 7.72", "C 0.00 12.36 8.34", "C 1.26 11.50 8.52", "C 0.00 8.82 8.76", "C 1.26 7.92 8.78", "C 0.00 5.28 8.81", "C 1.26 4.42 8.83", "C 0.00 1.82 8.99", "C 1.26 1.00 9.27", "C 0.00 2.79 10.07", "C 1.26 3.61 10.07", "C 0.00 6.18 10.07", "C 1.26 7.06 10.07", "C 0.00 9.77 10.07", "C 1.26 10.67 10.07", "C 1.26 1.00 10.87", "C 0.00 1.82 11.15", "C 1.26 4.42 11.31", "C 0.00 5.28 11.32", "C 1.26 7.92 11.35", "C 0.00 8.82 11.38", "C 1.26 11.50 11.62", "C 0.00 12.36 11.80", "C 0.00 2.55 12.42", "C 1.26 3.42 12.48", "C 0.00 6.08 12.59", "C 1.26 6.96 12.61", "C 0.00 9.61 12.74", "C 1.26 10.49 12.82", "C 1.26 0.61 13.28", "C 0.00 1.49 13.47", "C 1.26 4.19 13.76", "C 0.00 5.07 13.80", "C 1.26 7.73 13.92", "C 0.00 8.61 13.96", "C 1.26 11.26 14.24", "C 0.00 12.13 14.39", "C 0.00 2.26 14.82", "C 1.26 3.15 14.91", "C 0.00 5.82 15.09", "C 1.26 6.70 15.12", "C 0.00 9.37 15.30", "C 1.26 10.26 15.38", "C 1.26 0.39 15.81", "C 0.00 1.27 15.97", "C 1.26 3.91 16.25", "C 0.00 4.80 16.29", "C 1.26 7.46 16.41", "C 0.00 8.34 16.45", "C 1.26 11.03 16.74", "C 0.00 11.91 16.92", "C 0.00 2.04 17.39", "C 1.26 2.92 17.47", "C 0.00 5.56 17.59", "C 1.26 6.44 17.62", "C 0.00 9.10 17.73", "C 1.26 9.97 17.79", "C 1.26 0.16 18.41", "C 0.00 1.03 18.59", "C 1.26 3.70 18.83", "C 0.00 4.60 18.85", "C 1.26 7.24 18.88", "C 0.00 8.11 18.90", "C 1.26 10.70 19.06", "C 0.00 11.53 19.34"]}, "notes_on_the_results": {"doubts": ["Few or none of the search's random starts led straight to this form, so a lower one may well exist.", "With all its atoms free, the cleaved cell's thin grains or its second boundary changed, and r²SCAN's work of separation was 6.63 J/m². So the half of it around that boundary was held, which can leave the work a few per cent high.", "On the final mesh the cleaved cell has a force of 1.4 eV/Å left, counting its held atoms.", "In r²SCAN, HSE06 and PBEsol the cleaved cell is spin-polarised."]}, "run_times": ["search for the boundary's low forms, on Tersoff's potential for silicon (in LAMMPS) and the learned potential PET-MAD, 2 runs: 1,115 to 1,567 s each on 16 vCPUs (Intel Xeon).", "search for the boundary's low forms, on Kumagai's potential for silicon (in LAMMPS) and the learned potential PET-MAD, 2 runs: 1,357 to 1,605 s each on 16 vCPUs (AMD EPYC, Intel Xeon).", "r²SCAN relaxation of the bulk, in our DFT code (2 atoms): 4 s on 16 vCPUs (AMD EPYC).", "r²SCAN relaxation of one form of the boundary, with single points of it and of the perfect crystal, in our DFT code, 3 runs (112 to 120 atoms): 47 to 70 s each on 16 vCPUs (Intel Xeon).", "r²SCAN single points of the bicrystal and the perfect crystal, in our DFT code, 3 runs (112 to 120 atoms): 12 to 15 s each on one H100.", "search for the weakest cut, on the learned potential PET-MAD, 2 runs (112 atoms): 106 to 121 s each on 16 vCPUs (AMD EPYC).", "r²SCAN relaxation and single point of the cleaved cell, in our DFT code, 5 runs (80 to 112 atoms): 41 to 141 s each on one H100.", "HSE06 relaxation of the bulk, in our DFT code (2 atoms): 16 s on 16 vCPUs (AMD EPYC).", "HSE06 single points of the bicrystal and the perfect crystal, in our DFT code (112 atoms): 26 s on one H100.", "HSE06 single point of the cleaved cell, in our DFT code (112 atoms): 60 s on one H100.", "PBEsol relaxation of the bulk, in our DFT code (2 atoms): 5 s on 16 vCPUs (AMD EPYC).", "PBEsol single points of the bicrystal and the perfect crystal, in our DFT code (112 atoms): 12 s on one H100.", "PBEsol single point of the cleaved cell, in our DFT code (112 atoms): 27 s on one H100.", "search for the perfect crystal's weakest flat cut, on the learned potential PET-MAD (80 atoms): 55 s on 8 vCPUs (AMD EPYC)."]}